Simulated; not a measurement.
{"reaction": "Ni(CO)3 + H2S → NiH(SH)(CO)3", "what": "Oxidative addition in the gas: the metal inserts into the S–H bond of H2S.", "about": "One reaction of two uncharged molecules in the gas. The first is a precursor for atomic layer or chemical vapour deposition, a fragment of one or the product of its earlier exchanges, and the other a co-reactant, etchant, by-product or radical that it may meet. Such reactions run where doses overlap, and are only analogues of those on a surface. The reaction was listed by rule, so the same pair may react faster in another way, and its molecules may never have been made. Each is taken as a monomer, though some, such as BH3 and many of Al's, dimerise. Formulas show which atoms are joined, and no multiple bonds.", "method": {"program": "PySCF 2.15.1, in Gaussian basis sets with density fitting. Elements beyond Kr have scalar-relativistic core potentials, and lighter ones no relativity.", "search": "The learned potential OrbMol-v2 searched each molecule's shapes, conformers and spins. It sought the path from random guesses with the bonds half made, and by drawing the free molecules together, and followed each saddle down on both sides. Isomers of one complex are taken to interconvert freely.", "structures": "The lowest few forms of each molecule and the lowest path's saddles were relaxed in ωB97X-D3(BJ), in def2-TZVP with def2-SVP on C and H. So were that path's intermediates, and the reactants' complex and the deepest one where the potential binds them by over 34 kJ/mol, in one whole spin. That functional also gave the harmonic vibrations (by finite differences), the dipoles, the Mayer bond orders and the Hirshfeld charges, whose free atoms are spherical, spin-restricted Hartree–Fock ones.", "energies": "Single points on those structures in def2-TZVPD, with no counterpoise correction. ωB97M-V is the main method, and each molecule has the spin that is lowest in it. Open shells are unrestricted, and so is a singlet saddle, pair's complex or molecule with a partly filled d shell, where ωB97X-D3(BJ) finds that lower. Those states were tested for stability only in that functional, from which the others start. The d⁰ molecules of Cr, Ru and Os were tested too, unless a doubt says otherwise, but are taken as open shells only where all four functionals prefer that by 8 kJ/mol or more, since exact exchange favours it. Other singlet molecules are restricted and untested. r²SCAN has no exact exchange, and usually puts barriers too low. Spin–orbit coupling is left out, but for the levels of free O, OH and halogen atoms, which are from separate first-order PBE0 runs in our DFT code.", "CCSD(T)": "On restricted Hartree–Fock orbitals with a frozen core, in def2-TZVPP, plus MP2's change on going to def2-QZVPP. It isn't extrapolated to a complete basis. Transition metals' outer s and p shells, and the d shells of Ga to Br and In to I, are correlated in these valence bases with no counterpoise correction, which overbinds their saddles and complexes (by up to 26 kJ/mol, or 39%, in a few tests in MP2).", "thermal_terms": "Ideal gases at 1 bar, of rigid rotors with unscaled harmonic vibrations, each in one conformer. The entropy of modes under about 100 cm⁻¹ is damped by Grimme's formula. All the methods share these terms.", "rates": "Transition-state theory from the free reactants over each saddle, with Eckart's tunnelling. That is in series with their meeting, as hard spheres 5 Å across, and with the products' parting, by detailed balance with such a meeting (or for a single product, with its falling apart at kT/h). They're forward rates, in the limit of high pressure, with any complex in a steady state. An error of 10 kJ/mol changes one eightfold at 300 °C. The shared entropies' error can be tenfold too, and isn't in the spread."}, "known_errors": ["Against measurements on small molecules, ωB97M-V missed three of our five marks. Its reaction enthalpies are off by 7 kJ/mol on average (8%) in 27 cases with no transition metal, which passed, and by 20 (24%) in 14 with one, which missed. Its 16 rates of abstraction are off threefold on average, which passed. Its 12 other rates are off twentyfold, and their changes between like cases by 106%, which missed. The worst are its only two of transition metals: Ti(NMe2)4 with NH3 is ten million times too slow, for no known reason, and Fe(CO)4 with H2, which changes spin, 20,000 times too fast. Its 20 activation energies are off by 7 kJ/mol (42%), which missed. In that order CCSD(T), which lacks that Ti case, is off by 6%, 16%, elevenfold, eightfold and 21%. Four more cases have no calculated rate. Nearly all the rates are of silanes and germanes, and none is of Mo, W, Ru, Rh or Ir, nor of an exchange between centres, a silylation, an addition to an oxo or a transfer of O.", "In 47 random cases with a rate, most of them small, a separate search from other random starts gave one over ten times higher in 1 (2%), by 300,000 times, and over ten times lower in 2.", "DFT refines only the potential's lowest saddle for a stage, unless that fails. "], "molecules": {"Ni(CO)3": {"spin": "singlet", "charges_e": ["Ni -0.04"], "dipole_D": 0.0, "symmetry_number": 6}, "H2S": {"spin": "singlet", "reacting_bonds": ["S–H 1.34 Å, order 0.99"], "charges_e": ["S -0.13"], "dipole_D": 1.16, "symmetry_number": 2}, "NiH(SH)(CO)3": {"spin": "singlet", "reacting_bonds": ["Ni–S 2.25 Å, order 0.87", "Ni–H 1.45 Å, order 0.76"], "charges_e": ["Ni -0.02"], "dipole_D": 2.75, "symmetry_number": 1}}, "the_parted_bond_in_the_product": "S–H 3.71 Å, order 0.07", "reaction_enthalpy_at_298_K_kJ_mol": {"ωB97M-V": 43.1, "PW6B95-D3(BJ)": 50.7, "PBE0-D3(BJ)": 43.8, "r²SCAN-D4": 32.2, "CCSD(T)": 29.8, "range": "20.9 kJ/mol, 52% of their mean size", "signs": "agree"}, "of_which_zero_point_kJ_mol": 5.8, "reaction_entropy_at_298_K_J_mol_K": -137.0, "ωB97M-V_reaction_free_energy_at_1_bar_kJ_mol": {"100 °C": 94.5, "200 °C": 108.5, "300 °C": 122.3, "400 °C": 136.0}, "paths": [{"whole_spin": "singlet", "tries": 192, "path": "The lowest found. A lower one may exist.", "stages": [{"saddle_between": "the reactants' complex and the product, by descents in DFT", "imaginary_mode_cm-1": "329i", "enthalpy_over_the_free_reactants_at_298_K_kJ_mol": {"ωB97M-V": 96.0, "PW6B95-D3(BJ)": 97.5, "PBE0-D3(BJ)": 88.6, "r²SCAN-D4": 83.3, "CCSD(T)": 80.3, "range": "17.2 kJ/mol, 19% of their mean size", "signs": "agree"}, "of_which_zero_point_kJ_mol": 3.0, "entropy_at_298_K_J_mol_K": -135.3, "parting": ["S–H 3.02 Å, order 0.00"], "forming": ["Ni–S 2.34 Å, order 0.71", "Ni–H 1.45 Å, order 0.74"], "charge_on_the_first_reactants_atoms_e": 0.3, "structure_Å": "Ni 0.00 0.00 0.00; C -0.85 -0.53 -1.49; O -1.37 -0.97 -2.39; C -1.28 1.13 0.78; O -2.08 1.71 1.31; C 1.46 0.39 0.97; O 2.38 0.53 1.61; S -0.51 -1.95 1.18; H 1.09 -0.42 -0.87; H -1.58 -1.52 1.87"}], "lowest_complexes_found": [{"what": "the reactants' complex", "enthalpy_over_the_free_reactants_at_298_K_kJ_mol": {"ωB97M-V": -39.9, "PW6B95-D3(BJ)": -37.2, "PBE0-D3(BJ)": -48.6, "r²SCAN-D4": -61.9, "range": "24.7 kJ/mol, 53% of their mean size", "signs": "agree"}, "entropy_at_298_K_J_mol_K": -130.6, "parting": ["S–H 1.34 Å, order 0.97"], "forming": ["Ni–S 2.32 Å, order 0.46", "Ni–H 2.97 Å, order 0.00"], "charge_on_the_first_reactants_atoms_e": -0.2}]}], "rates": {"°C": [100, 200, 300, 400], "log10_rate_constant_cm3_per_molecule_and_s": {"ωB97M-V": [-26.9, -24.0, -22.0, -20.6], "PW6B95-D3(BJ)": [-27.2, -24.1, -22.1, -20.7], "PBE0-D3(BJ)": [-25.9, -23.1, -21.3, -20.0], "r²SCAN-D4": [-25.2, -22.6, -20.8, -19.6], "CCSD(T)": [-24.7, -22.2, -20.6, -19.4], "range": [2.5, 1.9, 1.5, 1.3]}, "ωB97M-V_log10_chance_per_collision": [-17.6, -14.6, -12.7, -11.3], "ωB97M-V_limited_at_300_°C_by": "a saddle", "ωB97M-V_tunnelling_factor_at_the_highest_saddle": [1.1, 1.0, 1.0, 1.0]}, "doubts": ["A single product has to lose its energy in collisions, so at a reactor's low pressure the rate can be far lower, or the product may fall apart in another way.", "Some of these results are doubtful; see the notes after them."], "notes_on_the_results": {"doubts": ["CCSD(T) is unsure for NiH(SH)(CO)3, whose T1 diagnostic is 0.050.", "In ωB97X-D3(BJ) NiH(SH)(CO)3 has a singlet form at least 102 kJ/mol lower, in which a new H–S bond has formed and a ligand has left the Ni, so it may not last.", "CCSD(T) is unsure for the singlet saddle, whose T1 diagnostic is 0.048."]}, "run_times": ["search over shapes, conformers and spins, with the learned potential OrbMol-v2, 3 runs (3 to 10 atoms): 6 to 24 s each on 4 vCPUs (AMD EPYC, Intel Xeon).", "ωB97X-D3(BJ) relaxations and vibrations, and single points in four functionals, in PySCF, 2 runs (7 to 10 atoms): 214 to 2,013 s each on 8 vCPUs (AMD EPYC, Intel Xeon).", "ωB97X-D3(BJ) relaxations and vibrations, and single points in four functionals, in PySCF (3 atoms): 7 s on 4 vCPUs (Intel Xeon).", "search for a reaction's path, with the learned potential OrbMol-v2, 2 runs (10 atoms): 109 to 249 s each on 16 vCPUs (AMD EPYC, Intel Xeon).", "ωB97X-D3(BJ) single points along a path, in PySCF (10 atoms): 647 s on 8 vCPUs (AMD EPYC).", "ωB97X-D3(BJ) saddle search and vibrations, and single points in four functionals, in PySCF (10 atoms): 1,727 s on 8 vCPUs (AMD EPYC).", "ωB97X-D3(BJ) relaxation of a complex, its vibrations, and single points in four functionals, in PySCF, 2 runs (10 atoms): 782 to 915 s each on 8 vCPUs (AMD EPYC).", "CCSD(T) in a triple-zeta basis, and MP2 in that and a quadruple-zeta one, in PySCF, 3 runs (7 to 10 atoms): 718 to 1,725 s each on 16 vCPUs (AMD EPYC, Intel Xeon).", "CCSD(T) in a triple-zeta basis, and MP2 in that and a quadruple-zeta one, in PySCF (3 atoms): 4 s on 4 vCPUs (AMD EPYC)."]}